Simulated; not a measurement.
{"formula": "BaCaTa2O7", "space_group": "Immm", "property": "Bader charges", "method": {"name": "r²SCAN, with Bader's analysis of the density", "program": "our DFT code", "known_error": "In our tests on over 100 crystals, our DFT code's and VASP's mean charges of an element differed by 0.01 e in the median, and by about 0.3 e at most, in perchlorates, where our DFT code's match a calculation with all the electrons."}, "notes": ["Sites are numbered by element in the order of the structure's list, and are given only where an element's atoms differ by 0.05 e or more.", "A Bader charge is not an oxidation state: in a salt it's usually smaller, and in an alloy it also counts how the atoms share the space.", "Our own script averages the atoms' charges, and gives any maximum of the density on a bond between two like atoms of a non-metal or metalloid to those atoms.", "The values leave out spin–orbit coupling.", "The remaining notes are on the crystal's structure and ground state.", "The gap in r²SCAN is typically 20 to 30% too narrow, by our tests."], "structure": {"cell": {"a": 3.967, "b": 7.741, "c": 20.136}, "sites": [["Ba", "4i", 0, 0, 0.2404], ["Ca", "2a", 0, 0, 0], ["Ca", "2d", 0.5, 0, 0.5], ["Ta", "8l", 0, 0.2514, 0.3998], ["O", "4h", 0, 0.1864, 0.5], ["O", "4i", 0, 0, 0.3824], ["O", "4j", 0.5, 0, 0.0709], ["O", "8l", 0, 0.2441, 0.087], ["O", "8l", 0, 0.3029, 0.3094]], "relaxed_in": "r²SCAN", "starting_structure": "a guess, made by putting other elements into another crystal's structure, and relaxing or resizing it with learned potentials"}, "values": {"mean_charges_e": {"Ba": 1.64, "Ca": 1.63, "Ta": 3.02, "O": -1.33}, "charges_of_unlike_sites_e": {"O1": -1.39, "O2": -1.31, "O3": -1.35, "O4": -1.34, "O5": -1.28}, "mean_basin_volumes_Å3": {"Ba": 24.9, "Ca": 11.6, "Ta": 9.0, "O": 14.3}}, "ground_state": {"method": "r²SCAN", "program": "our DFT code", "energy_above_hull_meV_per_atom": 0, "magnetic_order": "none"}, "run_times": {"this_property": ["Our DFT code, r²SCAN single point with Bader charges (22 atoms, 120 k-points): 28 s on 4 vCPUs (AMD EPYC)."]}}